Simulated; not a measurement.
{"formula": "Ac6MnGe2S14", "space_group": "P3", "property": "magnetic ground state among collinear orders", "method": {"name": "r²SCAN+rVV10", "program": "dft", "known_error": "On insulators without a U in our tests, it told rightly whether a magnet has a net moment or is an antiferromagnet in 124 of 135, missed measured ordered moments by 0.4 μB on average, and gave an order to 9 of 22 that really have none."}, "notes": ["The moments are spins alone, and a site's is that within a sphere whose radius is about 0.4 of its atom's shortest bond.", "A label such as S3 counts that element's sites, in the structure's order.", "The values with spin–orbit coupling rest on a further run, with no atom moved and the spins started along c. All the others leave it out.", "Without a U, the gap in r²SCAN+rVV10 of a compound with moments on an open d shell can be several times too narrow."], "caution": "Some of these results are doubtful; see the notes after them.", "values": {"magnetic_order": "ferromagnetic", "kind_of_order_is_decided_in_this_method": false, "net_moment_μB_per_formula_unit": 5.0, "magnetisation_T": 0.1, "site_moments_μB": {"Mn": 4.39, "S3": 0.03}, "with_spin_orbit": {"sizes_of_spin_moments_μB": {"Mn": 4.39}, "net_spin_moment_μB_per_formula_unit": 5.0}, "without_it_on_the_same_k_points": {"sizes_of_spin_moments_μB": {"Mn": 4.39}, "net_spin_moment_μB_per_formula_unit": 5.0}, "list_of_orders": [{"order": "spins opposed in all of the Mn–Mn pairs at 5.90 Å and 2/3 at 10.68 Å", "energy_meV_per_magnetic_atom": -0.7}, {"order": "spins opposed in all of the Mn–Mn pairs at 5.90 Å and none at 10.68 Å", "energy_meV_per_magnetic_atom": -0.6}, {"order": "spins opposed in none of the Mn–Mn pairs at 5.90 Å and 2/3 at 10.68 Å", "energy_meV_per_magnetic_atom": -0.2}, {"order": "parallel spins", "energy_meV_per_magnetic_atom": 0}]}, "structure": {"cell": {"a": 10.683, "c": 5.899}, "sites": [["Mn", "1a", 0, 0, 0.0026], ["Ac", "3d", 0.1243, 0.3572, 0.2655], ["Ac", "3d", 0.3571, 0.2346, 0.7556], ["Ge", "1b", "1/3", "2/3", 0.8466], ["Ge", "1c", "2/3", "1/3", 0.3357], ["S", "1b", "1/3", "2/3", 0.4764], ["S", "1c", "2/3", "1/3", 0.9665], ["S", "3d", 0.0811, 0.2406, 0.7641], ["S", "3d", 0.1132, 0.5891, 0.9869], ["S", "3d", 0.2408, 0.1574, 0.2375], ["S", "3d", 0.5231, 0.1139, 0.479]], "relaxed_in": "r²SCAN+rVV10", "starting_structure": "a guess, made by putting other elements into another crystal's structure, and relaxing or resizing it with learned potentials"}, "ground_state": {"method": "r²SCAN+rVV10", "program": "dft", "energy_above_hull_meV_per_atom": 0}, "notes_on_the_results": {"notes": ["By their coarse meshes of k-points, the list's energies can be several meV off.", "The lowest orders that were compared lie within 1 meV per magnetic atom of each other, so in this method the crystal would order only below about 10 K, if at all, unless other pairs of spins couple more strongly.", "The magnetic order is undecided, since the lowest states are too close to rank with confidence. One of them has opposed spins and no net moment, and the values are for another.", "No state is clearly lower than this one, of those found from four collinear starts. The list's distances and energies, per Mn, are from rougher runs with fewer k-points, on the structure relaxed from parallel spins. With the full k-points, and relaxed only where that promised a gain, the best other state lies 0.6 meV per Mn lower. That is so slight that parallel spins are shown by convention. The gap depends on the order: in r²SCAN+rVV10 and on the same k-points, another state, with opposed spins and no net moment, has a gap that is 0.10 eV wider."]}}